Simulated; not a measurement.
{"property": "how strain changes a point defect's energies", "host": "zircon-type ZrSiO4", "formula": "ZrSiO4", "defect": "P on a site of Si paired with P on a site of Si", "symbol": "P_Si–P_Si", "method": "Plane-wave PAW DFT, in a supercell of 180 sites with one k-point away from Γ, Gaussian smearing of 0.01 eV and no symmetry, at 0 K and without vibrations, dispersion or spin–orbit coupling. Each charge starts from its own lowest site, structure and spin, which a search of many sites, rebonded shapes and random moves had found in r²SCAN and HSE06, without strain and with an older build. HSE06 relaxed the atoms to 0.005 eV/Å without strain, and to 0.01 at each strain of the series. DD-r²SCAN and r²SCAN each moved the atoms again, without strain. Each method has its own lattice and elastic constants, and its cutoff's middle is 510 eV in HSE06, 570 eV in DD-r²SCAN and 570 eV in r²SCAN. DD-r²SCAN is a dielectric-dependent global hybrid on r²SCAN, whose 25.7% of exact exchange is the inverse of r²SCAN's optical permittivity. Each relaxed cell was searched for lower electronic states. A strained one starts from the unstrained structure and magnetic order, so another form may come lower under strain. Dipoles come from the stress less the perfect supercell's, averaged over the defect's own symmetry. Charged formation energies have Kumagai and Oba's correction, with r²SCAN's static permittivity and its slope in the strain. Their dipoles take the band edge's own slope, in place of the program's estimated offset.", "known_error": "Against measurements, and as a share of their mean size, HSE06 missed the volumes of 12 dopants in Si, Ge, GaAs and diamond by 20% on average, the pressure shifts of 16 levels in Si, Ge, GaAs and InP by 19%, and the traceless dipoles of 6 defects in Si and diamond by 26%, with every clear sign right. Most of those levels' shifts are largely the band's own. No other host was checked, and so no oxide or nitride.", "definitions": "Strain and stress are positive in tension. The conventional cell's a lies along x and its b in the plane of x and y, and tensors are listed as xx, yy, zz, yz, xz and xy. The elastic dipole is minus the formation energy's slope in the strain, with the atoms' chemical potentials fixed. The relaxation volume is that energy's slope in the pressure, where 1 Å³ is 6.24 meV/GPa. It's the crystal's change of volume at a fixed number of sites. An atom's listed neighbours are only its nearest, and may leave out bonds that are over about a tenth longer. A charged defect's values depend on where its electrons go, and have the Fermi level tied to the valence band's top unless they name the conduction band. Where a strain splits either edge, dipoles and slopes take its mean, while the series takes the highest valence state and the lowest conduction one. Under biaxial strain the crystal is a film on the named plane with a free face, and under uniaxial stress a bar along the named direction with free sides, both by linear elasticity. Slopes are for the printed orientation under each equivalent plane or direction. The series takes at each sign the one that lowers the energy most, as if the defect could turn. Each charge is oriented and turned by itself, so the difference of two charges' printed slopes needn't be a level's. The values hold only for the printed form and its copies under the host's symmetry. Any form on an unlike site or along an unlike bond wasn't strained, though it can lie close in energy and have slopes of the other sign.", "notes": ["At the charge +2: In the search this pair lay above its separated parts at every Fermi level, so it isn't bound, and would last only while they can't move.", "At the charge -2: In the search this pair lay above its separated parts at every Fermi level, so it isn't bound, and would last only while they can't move.", "By the search it can also take the charge -4, at which it wasn't strained."], "host_crystal": {"space_group": "I4_1/amd", "a_b_c_Å": {"HSE06": [6.616, 6.616, 5.966], "DD-r²SCAN": [6.585, 6.585, 5.952], "r²SCAN": [6.623, 6.623, 5.988]}, "volume_per_atom_Å3": {"HSE06": 10.88, "DD-r²SCAN": 10.75, "r²SCAN": 10.94}, "bulk_modulus_GPa": {"HSE06": 223, "DD-r²SCAN": 238, "r²SCAN": 223}, "elastic_constants_in_HSE06_GPa": {"C11": 415, "C12": 65, "C13": 156, "C33": 491, "C44": 111, "C66": 50}, "band_gap_eV": {"HSE06": 6.49, "DD-r²SCAN": 7.79, "r²SCAN": 5.24}, "gap_under_pressure_meV_per_GPa": {"HSE06": 27.5, "DD-r²SCAN": 26.8, "r²SCAN": 27.6}, "dipole_to_add_per_unit_charge_for_the_conduction_band_in_HSE06_eV": [6.3, 6.3, 5.6, 0.0, 0.0, 0.0]}, "states": [{"charge": 2, "net_spin_μB": 0, "structure_in_HSE06": {"point_group_within_0.1_Å": "2/m", "in_words": "One P has 4 O at 1.53 to 1.54 Å, and lies on a site of Si, which in the perfect crystal has 4 neighbours at a mean 1.62 Å. A second has the same distances.", "nearest_atoms_Å": ["P 0.00 1.65 -0.75", "P 0.00 -1.65 0.75", "O 0.00 2.82 -1.74", "O 0.00 -2.82 1.74", "O 0.00 0.46 -1.72", "O 0.00 -0.46 1.72", "O 1.17 -1.66 -0.24", "O -1.17 1.66 0.24", "O -1.17 -1.66 -0.24", "O 1.17 1.66 0.24"]}, "Bader_charges_and_volumes_in_HSE06": "P +3.89 e and 2.7 Å³; P +3.89 e and 2.7 Å³; the perfect host's O -1.53 e and 13.3 Å³; the perfect host's Si +3.30 e and 2.8 Å³; the perfect host's Zr +2.81 e and 9.5 Å³", "elastic_dipole_eV": {"HSE06": [-2.3, -2.1, -9.9, -0.1, 0.0, 0.0], "DD-r²SCAN": [-2.5, -2.3, -10.9, -0.1, 0.0, 0.0], "r²SCAN": [-2.2, -2.0, -10.2, -0.1, 0.0, 0.0]}, "relaxation_volume_Å3": {"HSE06": -2.7, "DD-r²SCAN": -2.8, "r²SCAN": -2.7}, "relaxation_volume_with_the_Fermi_level_at_the_conduction_band_Å3": {"HSE06": 6.1, "DD-r²SCAN": 5.8, "r²SCAN": 6.1}, "slopes_of_the_formation_energy": {"meV_per_%_of_biaxial_strain": {"(0 0 1)": {"HSE06": -19, "DD-r²SCAN": -21, "r²SCAN": -24}}, "meV_per_%_of_strain_under_uniaxial_stress": {"[1 0 0]": {"HSE06": -8, "DD-r²SCAN": -9, "r²SCAN": -10}, "[0 1 0]": {"HSE06": -10, "DD-r²SCAN": -11, "r²SCAN": -12}}}}, {"charge": 0, "net_spin_μB": 0, "structure_in_HSE06": {"point_group_within_0.1_Å": "m", "in_words": "One P lies between the sites, with 3 O at 1.55 to 1.58 Å and 1 Si at 2.32 Å. One P has 4 O at 1.53 to 1.54 Å, and lies on a site of Si, which in the perfect crystal has 4 neighbours at a mean 1.62 Å. A site of Si, which in the perfect crystal has 4 neighbours at a mean 1.62 Å, is empty, with 3 O at 1.60 to 1.62 Å and 1 O at 1.81 Å from its middle.", "nearest_atoms_Å": ["P 0.00 1.77 -0.18", "P 0.00 -2.52 0.83", "O 1.18 -2.53 -0.13", "O -1.19 -2.53 -0.13", "O 0.00 -1.35 1.84", "O 0.00 1.96 -1.72", "O 0.00 -3.70 1.83", "O -1.17 0.90 0.43", "O 1.18 0.90 0.43", "O 0.00 -0.56 -1.91", "Si 0.00 3.88 0.78"]}, "Bader_charges_and_volumes_in_HSE06": "P +2.38 e and 7.0 Å³; P +3.89 e and 2.7 Å³", "elastic_dipole_eV": {"HSE06": [4.1, 3.5, 7.6, -0.6, 0.0, 0.0], "DD-r²SCAN": [3.9, 2.8, 7.2, -0.9, 0.0, 0.0], "r²SCAN": [3.9, 3.1, 7.1, -0.7, 0.0, 0.0]}, "relaxation_volume_Å3": {"HSE06": 3.3, "DD-r²SCAN": 2.8, "r²SCAN": 3.1}, "slopes_of_the_formation_energy": {"meV_per_%_of_biaxial_strain": {"(0 0 1)": {"HSE06": -28, "DD-r²SCAN": -21, "r²SCAN": -24}}, "meV_per_%_of_strain_under_uniaxial_stress": {"[1 0 0]": {"HSE06": -16, "DD-r²SCAN": -16, "r²SCAN": -16}, "[0 1 0]": {"HSE06": -10, "DD-r²SCAN": -5, "r²SCAN": -7}}}}, {"charge": -2, "net_spin_μB": 0, "structure_in_HSE06": {"point_group_within_0.1_Å": "-1", "in_words": "One P lies between the sites, with 3 O at 1.56 to 1.58 Å and 1 Si at 2.32 Å. A second has the same distances. A site of Si, which in the perfect crystal has 4 neighbours at a mean 1.62 Å, is empty, with 3 O at 1.58 to 1.62 Å and 1 O at 1.82 Å from its middle. A second has the same distances.", "nearest_atoms_Å": ["P 1.01 -1.66 1.23", "P -1.01 1.66 -1.23", "O 1.21 -1.66 -0.32", "O -1.21 1.66 0.32", "O -0.12 0.51 -1.84", "O 0.12 -0.51 1.84", "O -0.16 2.85 -1.82", "O 0.16 -2.85 1.82", "O 1.31 1.62 0.51", "O -1.31 -1.62 -0.51", "Si -3.12 1.66 -2.20", "Si 3.12 -1.66 2.20"]}, "Bader_charges_and_volumes_in_HSE06": "P +2.37 e and 7.1 Å³; P +2.37 e and 7.1 Å³", "elastic_dipole_eV": {"HSE06": [11.5, 12.8, 27.9, -0.9, -1.3, -0.2], "DD-r²SCAN": [10.4, 12.6, 28.3, -0.9, -1.7, -0.2], "r²SCAN": [10.5, 12.3, 27.3, -0.8, -1.4, -0.2]}, "relaxation_volume_Å3": {"HSE06": 11.0, "DD-r²SCAN": 10.2, "r²SCAN": 10.6}, "relaxation_volume_with_the_Fermi_level_at_the_conduction_band_Å3": {"HSE06": 2.2, "DD-r²SCAN": 1.6, "r²SCAN": 1.8}, "slopes_of_the_formation_energy": {"meV_per_%_of_biaxial_strain": {"(0 0 1)": {"HSE06": -66, "DD-r²SCAN": -52, "r²SCAN": -53}}, "meV_per_%_of_strain_under_uniaxial_stress": {"[1 0 0]": {"HSE06": -24, "DD-r²SCAN": -13, "r²SCAN": -16}, "[0 1 0]": {"HSE06": -39, "DD-r²SCAN": -36, "r²SCAN": -34}}}}], "levels": [{"transition": "(+2/0)", "above_the_valence_band_eV": {"HSE06": 5.41, "DD-r²SCAN": 6.27, "r²SCAN": 4.54}, "growth_of_its_distance_from_the_valence_band_meV_per_GPa": {"HSE06": 19, "DD-r²SCAN": 18, "r²SCAN": 18}, "growth_of_its_distance_from_the_conduction_band_meV_per_GPa": {"HSE06": 9, "DD-r²SCAN": 9, "r²SCAN": 9}}, {"transition": "(0/-2)", "above_the_valence_band_eV": {"HSE06": 5.85, "DD-r²SCAN": 6.72, "r²SCAN": 4.98}, "growth_of_its_distance_from_the_valence_band_meV_per_GPa": {"HSE06": 24, "DD-r²SCAN": 23, "r²SCAN": 24}, "growth_of_its_distance_from_the_conduction_band_meV_per_GPa": {"HSE06": 3, "DD-r²SCAN": 4, "r²SCAN": 4}}], "agreement_of_the_methods": "Each of the defect's volumes and slopes has 3 methods. Of the 17 that aren't close to zero, they agree on every sign, and their range is a median 14% of the largest size. They agree on the order of the charges' volumes.", "series_in_HSE06": {"hydrostatic_pressure": {"volume_change_%": [-1.5, 0.0, 1.5], "pressure_GPa": [3.49, 0.0, -3.21], "band_gap_eV": [6.585, 6.493, 6.4], "charge_+2": {"change_in_formation_energy_meV": [-55, 0, 50], "the_same_at_the_conduction_band_meV": [129, 0, -136], "mean_distance_from_P_to_its_4_nearest_O_Å": [1.531, 1.535, 1.539]}, "charge_0": {"change_in_formation_energy_meV": [61, 0, -75], "mean_distance_from_P_to_its_3_nearest_O_Å": [1.57, 1.574, 1.577], "mean_distance_from_P_to_its_4_nearest_O_Å": [1.531, 1.535, 1.539]}, "charge_-2": {"change_in_formation_energy_meV": [216, 0, -239], "mean_distance_from_P_to_its_3_nearest_O_Å": [1.568, 1.572, 1.576]}, "(+2/0)_above_the_valence_band_eV": [5.469, 5.411, 5.348], "(0/-2)_above_the_valence_band_eV": [5.931, 5.854, 5.771]}, "biaxial_strain_on_(0 0 1)": {"strain_%": [-2.0, -1.0, 0.0, 1.0, 2.0], "stress_GPa": [-8.5, -4.03, 0.0, 3.61, 6.8], "volume_change_per_unit_strain": 1.37, "band_gap_eV": [6.677, 6.583, 6.493, 6.401, 6.307], "rise_of_the_valence_top_beyond_its_mean_slope_meV": [0, 2, 0, 2, 7], "charge_+2": {"change_in_formation_energy_meV": [15, 20, 0, -25, -59], "the_same_at_the_conduction_band_meV": [382, 199, 0, -209, -431], "mean_distance_from_P_to_its_4_nearest_O_Å": [1.53, 1.533, 1.535, 1.537, 1.538]}, "charge_0": {"change_in_formation_energy_meV": [22, 20, 0, -36, -87], "mean_distance_from_P_to_its_3_nearest_O_Å": [1.568, 1.571, 1.574, 1.576, 1.578], "mean_distance_from_P_to_its_4_nearest_O_Å": [1.53, 1.533, 1.535, 1.537, 1.539]}, "charge_-2": {"change_in_formation_energy_meV": [91, 52, 0, -82, -191], "mean_distance_from_P_to_its_3_nearest_O_Å": [1.566, 1.569, 1.572, 1.574, 1.576]}, "(+2/0)_above_the_valence_band_eV": [5.415, 5.411, 5.411, 5.406, 5.397], "(0/-2)_above_the_valence_band_eV": [5.888, 5.87, 5.854, 5.83, 5.802]}, "uniaxial_stress_along_[1 0 0]_unless_another_is_named": {"strain_%": [-1.0, 0.0, 1.0], "stress_GPa": [-3.79, 0.0, 3.49], "volume_change_per_unit_strain": 0.65, "band_gap_eV": [6.536, 6.493, 6.449], "charge_+2": {"direction": ["[1 0 0]", null, "[0 1 0]"], "change_in_formation_energy_meV": [6, 0, -14], "the_same_at_the_conduction_band_meV": [92, 0, -103], "mean_distance_from_P_to_its_4_nearest_O_Å": [1.534, 1.535, 1.536]}, "charge_0": {"direction": ["[0 1 0]", null, "[1 0 0]"], "change_in_formation_energy_meV": [2, 0, -17], "mean_distance_from_P_to_its_3_nearest_O_Å": [1.572, 1.574, 1.575], "mean_distance_from_P_to_its_4_nearest_O_Å": [1.534, 1.535, 1.536]}, "charge_-2": {"direction": ["[1 0 0]", null, "[0 1 0]"], "change_in_formation_energy_meV": [11, 0, -38], "mean_distance_from_P_to_its_3_nearest_O_Å": [1.57, 1.572, 1.573]}, "(+2/0)_above_the_valence_band_eV": [5.409, 5.411, 5.41], "(0/-2)_above_the_valence_band_eV": [5.858, 5.854, 5.843]}}, "run_times": ["HSE06 relaxation and search for lower states of the perfect supercell, in the DFT code (180 atoms): 40 s on one H100.", "HSE06 relaxation and search for lower states, in the DFT code, 3 runs (180 atoms): 39 to 46 s each on one H100.", "HSE06 relaxations and searches for lower states under strain of the perfect supercell, in the DFT code, 4 runs (180 atoms): 57 to 122 s each on one H200.", "HSE06 relaxations and searches for lower states under strain, in the DFT code, 3 runs (180 atoms): 240 to 254 s each on one H100.", "DD-r²SCAN relaxation and search for lower states of the perfect supercell, in the DFT code (180 atoms): 60 s on one H100.", "DD-r²SCAN relaxation and search for lower states, in the DFT code, 3 runs (180 atoms): 52 to 62 s each on one H100.", "r²SCAN relaxation and search for lower states of the perfect supercell, in the DFT code (180 atoms): 416 s on 8 vCPUs (AMD EPYC).", "r²SCAN relaxation and search for lower states, in the DFT code, 3 runs (180 atoms): 284 to 395 s each on 8 vCPUs (AMD EPYC 9755)."]}